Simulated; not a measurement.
{"formula": "Ta2Mo13", "space_group": "P-1", "property": "plasma frequency and Fermi velocity", "method": {"name": "r²SCAN", "program": "The DFT code and BoltzTraP2 26.3.1", "known_error": "In our tests on 28 metals, its plasma frequencies missed the measured ones by 13% in the median and were mostly too high, most of all in the magnets Fe and FeSn, at 1.7 and 2.6 times the measured."}, "notes": ["The sums over the Fermi surface are at 300 K, without spin–orbit coupling. The plasma frequency is Drude's, unscreened. All electrons are taken to have one mean free path λ, which isn't calculated. Correlations that make electrons heavier are left out."], "caution": "Some of these results are doubtful; see the notes after them.", "structure": {"cell": {"a": 5.255, "b": 7.092, "c": 7.081, "alpha": 66.4, "beta": 82.24, "gamma": 82.27}, "sites": [["Ta", "2i", 0.1328, 0.4666, 0.8009], ["Mo", "1a", 0, 0, 0], ["Mo", "2i", 0.0653, 0.7367, 0.3995], ["Mo", "2i", 0.2037, 0.1956, 0.2024], ["Mo", "2i", 0.2658, 0.9326, 0.5995], ["Mo", "2i", 0.3364, 0.6691, 0.0004], ["Mo", "2i", 0.3969, 0.3986, 0.4023], ["Mo", "2i", 0.4693, 0.1314, 0.7999]], "relaxed_in": "r²SCAN", "starting_structure": "a guess, made by putting other elements into another crystal's structure, and relaxing or resizing it with learned potentials"}, "values": {"plasma_frequency_eV": 6.46, "rms_fermi_velocity_1e5_m_per_s": 7.39, "resistivity_times_mean_free_path_1e-16_ohm_m2": 9.28, "lowest_plasma_frequency_eV": 6.11, "highest_plasma_frequency_eV": 6.67, "resistivity_times_mean_free_path_along_best_axis_1e-16_ohm_m2": 8.89, "resistivity_times_mean_free_path_along_worst_axis_1e-16_ohm_m2": 10.1}, "ground_state": {"method": "r²SCAN", "program": "dft", "energy_above_hull_meV_per_atom": 4, "magnetic_order": "none"}, "notes_on_the_results": {"notes": ["The plasma frequency is 6.67 eV at 19° from b, 6.57 at 26° from [1−11] and 6.11 at 14° from [11−1], with a root mean square of 6.46. On their own k-mesh, these sums have 0.47 states per eV and atom at the Fermi level.", "The resistivity times λ is 8.89 × 10⁻¹⁶ Ω m² at 13° from [011], 8.94 at 23° from the normal to the bc plane and 10.1 at 21° from [11−1], with a harmonic mean of 9.28.", "These figures aren't quite converged: between the two densest k-meshes that were used, the lowest, the middle and the highest plasma frequency differ by 0.34, 0.26 and 0.25 eV, and their root mean square by 4%.", "A check of the slopes at some points suggests that the interpolation makes the plasma frequency about 4% too low."]}, "run_times": {"this_property": ["r²SCAN single point with band energies, 24 runs (15 atoms, 200 k-points): from 16 s (bands at 164 k-points) to 91 s (bands at 805 k-points) on 16 vCPUs, summing to 20 min.", "BoltzTraP2, band interpolation and Boltzmann transport, 3 runs (15 atoms): from 5 s (10 bands, 164 irreducible k-points) to 17 s (10 bands, 1,190 irreducible k-points) on 4 vCPUs (AMD EPYC), summing to 29 s.", "BoltzTraP2, band interpolation and Boltzmann transport, 2 runs (15 atoms, 11 bands): 49 s (3,401 irreducible k-points) and 3.6 min (9,661 irreducible k-points) on 32 vCPUs (AMD EPYC).", "Together these used 7.8 vCPU-hours."]}}